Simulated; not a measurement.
{"material": "amorphous Si₆₆Y₃₄ oxynitride with 40% N", "family": "silicate, aluminate and oxynitride glasses", "design": {"Al": 0, "Mg": 0, "Sr": 0, "La": 0, "Y": 34, "Sc": 0, "Ta": 0, "Ti": 0, "nitrogen": 40}, "nominal_atomic_percent": {"Si": 26.14, "Y": 13.46, "O": 36.24, "N": 24.16}, "method": "One small cell of this glass, which a learned potential quenched from the melt. r²SCAN in the DFT code relaxed the atoms without spin, in a cell whose volume the potential had set, and HSE06 was run on the result. A gap lies between a cell's highest filled and lowest empty levels at Γ, so tail and defect states count. The formation energy is from the elements' crystals and O₂ and N₂ molecules, with no correction. The quench is many orders of magnitude faster than any real melt's, and the glass has no hydrogen or pores, so a deposited film may be denser or lighter. This composition may crystallise, unmix or lose nitrogen when it is really melted.", "check_against_measurements": "None of these values has been checked against measurements.", "atoms_in_the_cell": {"N": 19, "O": 30, "Si": 21, "Y": 11}, "shows_crystalline_order": false, "formation_energy_ev_per_atom": -2.455, "r2scan_gap_ev": 3.68, "hse06_gap_ev": 4.558, "relaxation": {"converged": true, "steps": 6, "energy_change_ev": -0.184, "largest_force_left_ev_per_angstrom": 0.047}, "structure_from_the_learned_potential": {"cubic_cell_side_angstrom": 10.134, "positions_angstrom": {"N": [[2.183, 7.111, 4.611], [6.01, 2.791, 2.974], [0.152, 5.219, 5.545], [8.995, 2.134, 9.727], [1.857, 7.956, 1.756], [8.853, 9.88, 5.737], [7.823, 1.712, 7.428], [5.433, 2.09, 6.129], [9.2, 7.305, 1.325], [1.013, 6.436, 9.664], [7.676, 2.241, 4.693], [10.074, 2.239, 5.711], [6.651, 7.381, 1.839], [4.416, 3.911, 7.938], [6.98, 3.966, 9.309], [7.809, 5.042, 3.441], [8.923, 2.63, 2.331], [0.788, 7.578, 6.991], [1.737, 3.254, 6.954]], "O": [[4.223, 4.233, 5.133], [5.618, 1.492, 8.991], [0.246, 4.297, 0.871], [4.739, 0.197, 1.358], [8.642, 6.983, 8.248], [0.757, 9.407, 3.842], [9.181, 4.045, 7.612], [2.27, 4.065, 9.296], [3.64, 9.711, 8.621], [7.804, 9.658, 0.524], [3.262, 1.586, 2.899], [6.344, 4.946, 6.399], [2.699, 5.347, 1.386], [1.025, 0.663, 7.841], [5.524, 7.895, 9.323], [9.321, 7.389, 4.451], [2.262, 0.835, 5.558], [4.953, 5.886, 3.012], [5.118, 5.512, 0.01], [6.498, 7.064, 4.664], [1.156, 1.807, 1.099], [2.603, 5.672, 6.877], [5.45, 0.393, 4.01], [4.601, 3.025, 0.514], [6.116, 9.729, 7.412], [3.472, 9.062, 3.422], [0.299, 8.679, 9.463], [8.347, 9.379, 3.045], [4.276, 7.998, 6.868], [1.595, 3.817, 3.42]], "Si": [[9.279, 9.012, 4.362], [1.592, 5.036, 0.259], [1.975, 8.319, 3.396], [5.27, 4.024, 9.479], [9.884, 2.673, 0.936], [7.68, 3.309, 3.299], [8.2, 3.071, 8.548], [0.182, 3.803, 6.419], [5.195, 3.786, 6.384], [0.582, 7.68, 0.715], [0.124, 7.256, 8.465], [8.579, 1.389, 5.822], [6.036, 1.851, 4.47], [2.784, 4.28, 7.753], [8.003, 8.486, 1.707], [4.241, 0.287, 2.922], [1.351, 6.392, 5.931], [6.599, 6.3, 3.195], [4.949, 8.805, 8.136], [6.142, 1.239, 7.475], [1.336, 1.655, 6.585]], "Y": [[6.684, 1.613, 0.906], [0.049, 5.464, 3.157], [7.185, 6.37, 9.873], [4.436, 6.464, 5.276], [3.34, 1.303, 10.093], [3.775, 3.889, 2.835], [8.128, 6.204, 5.951], [1.082, 1.761, 3.462], [2.347, 9.159, 6.809], [9.031, 0.085, 8.713], [4.25, 7.152, 1.174]]}}, "structure_relaxed_by_dft": {"cubic_cell_side_angstrom": 10.134, "positions_angstrom": {"N": [[2.162, 7.062, 4.554], [5.951, 2.809, 3.008], [0.135, 5.238, 5.557], [9.037, 2.151, 9.653], [1.966, 8.073, 1.705], [8.887, 9.88, 5.748], [7.799, 1.701, 7.412], [5.42, 2.094, 6.133], [9.293, 7.35, 1.386], [1.047, 6.465, 9.684], [7.678, 2.223, 4.667], [10.057, 2.245, 5.729], [6.691, 7.402, 1.843], [4.409, 3.941, 7.931], [6.959, 3.919, 9.343], [7.805, 5.041, 3.4], [8.752, 2.601, 2.191], [0.823, 7.612, 6.982], [1.704, 3.284, 6.971]], "O": [[4.195, 4.245, 5.141], [5.587, 1.491, 8.994], [0.242, 4.292, 0.88], [4.771, 0.085, 1.419], [8.682, 6.941, 8.257], [0.758, 9.366, 3.847], [9.114, 4.07, 7.575], [2.248, 4.122, 9.281], [3.65, 9.662, 8.659], [7.86, 9.656, 0.52], [3.238, 1.528, 2.83], [6.333, 4.939, 6.38], [2.656, 5.362, 1.431], [1.084, 0.678, 7.837], [5.579, 7.875, 9.307], [9.295, 7.383, 4.465], [2.259, 0.897, 5.536], [4.966, 5.879, 2.998], [5.125, 5.498, 0.02], [6.499, 7.061, 4.651], [1.087, 1.772, 1.124], [2.586, 5.693, 6.861], [5.453, 0.389, 4.04], [4.533, 3.027, 0.517], [6.091, 9.726, 7.396], [3.481, 9.057, 3.544], [0.3, 8.686, 9.45], [8.36, 9.399, 3.064], [4.281, 7.986, 6.874], [1.529, 3.765, 3.412]], "Si": [[9.28, 8.998, 4.375], [1.582, 5.047, 0.271], [1.99, 8.324, 3.384], [5.243, 4.004, 9.488], [9.858, 2.678, 0.912], [7.631, 3.311, 3.276], [8.173, 3.062, 8.51], [0.157, 3.812, 6.421], [5.175, 3.79, 6.378], [0.654, 7.729, 0.712], [0.154, 7.277, 8.459], [8.574, 1.384, 5.812], [6.031, 1.853, 4.476], [2.774, 4.307, 7.744], [8.057, 8.497, 1.721], [4.247, 0.253, 2.967], [1.341, 6.406, 5.916], [6.606, 6.312, 3.184], [4.961, 8.779, 8.137], [6.122, 1.228, 7.481], [1.335, 1.69, 6.585]], "Y": [[6.771, 1.607, 0.919], [0.008, 5.481, 3.162], [7.233, 6.331, 9.901], [4.444, 6.469, 5.261], [3.363, 1.214, 0.067], [3.752, 3.88, 2.833], [8.116, 6.2, 5.97], [1.071, 1.728, 3.467], [2.381, 9.198, 6.79], [9.101, 0.13, 8.702], [4.305, 7.162, 1.156]]}}, "run_times": ["a learned potential's quench at 7 K/ps in LAMMPS, 4 melts to a run, 4 runs (399 to 404 atoms): 3,323 to 5,262 s each on 4 vCPUs (AMD EPYC, Intel Xeon).", "a learned potential's quench of 6 small cells in LAMMPS (78 atoms): 254 s on 4 vCPUs (AMD EPYC).", "r²SCAN relaxation, 6 runs (78 to 81 atoms): 19 to 42 s each on 16 vCPUs (AMD EPYC, Intel Xeon).", "r²SCAN single point, 6 runs (78 to 81 atoms): 5 to 15 s each on 16 vCPUs (AMD EPYC, Intel Xeon).", "HSE06 single point, 6 runs (78 to 81 atoms): 13 to 28 s each on 16 vCPUs (AMD EPYC, Intel Xeon)."]}